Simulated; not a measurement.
{"formula": "Sr3Cu2", "space_group": "R-3", "property": "plasma frequency and Fermi velocity", "method": {"name": "r²SCAN", "program": "The DFT code and BoltzTraP2 26.3.1", "known_error": "In our tests on 28 metals, its plasma frequencies missed the measured ones by 13% in the median and were mostly too high, most of all in the magnets Fe and FeSn, at 1.7 and 2.6 times the measured."}, "notes": ["BoltzTraP2 interpolated the bands from 1676 irreducible k-points. The sums over the Fermi surface are at 300 K, without spin–orbit coupling. The plasma frequency is Drude's, unscreened. All electrons are taken to have one mean free path λ, which isn't calculated. Correlations that make electrons heavier are left out."], "values": {"plasma_frequency_eV": 2.28, "rms_fermi_velocity_1e5_m_per_s": 3.33, "resistivity_times_mean_free_path_1e-16_ohm_m2": 33.5, "lowest_plasma_frequency_eV": 2.15, "highest_plasma_frequency_eV": 2.54, "resistivity_times_mean_free_path_along_best_axis_1e-16_ohm_m2": 28.7, "resistivity_times_mean_free_path_along_worst_axis_1e-16_ohm_m2": 36.6}, "structure": {"cell": {"a": 9.898, "c": 17.693}, "sites": [["Sr", "3a", 0, 0, 0], ["Sr", "6c", 0, 0, 0.2104], ["Sr", "18f", 0.0328, 0.2695, 0.5941], ["Cu", "18f", 0.0288, 0.5847, 0.5552]], "relaxed_in": "r²SCAN", "starting_structure": "a guess, made by putting other elements into a known structure and scaling its cell"}, "ground_state": {"method": "r²SCAN", "program": "dft", "energy_above_hull_meV_per_atom": 60, "magnetic_order": "none"}, "notes_on_the_results": {"notes": ["The plasma frequency is 2.15 eV in the ab plane and 2.54 along c, with a root mean square of 2.28. On their own k-mesh, these sums have 0.60 states per eV and atom at the Fermi level.", "The resistivity times λ is 36.6 × 10⁻¹⁶ Ω m² in the ab plane and 28.7 along c, with a harmonic mean of 33.5."]}, "run_times": {"this_property": ["r²SCAN single point with band energies, 10 runs (15 atoms, 108 k-points): from 15 s (bands at 30 k-points) to 1.8 min (bands at 838 k-points) on 16 vCPUs, summing to 8.6 min.", "BoltzTraP2, band interpolation and Boltzmann transport, 5 runs (15 atoms): from 2 s (7 bands, 30 irreducible k-points) to 12 s (8 bands, 1,676 irreducible k-points) on 4 vCPUs (AMD EPYC), summing to 24 s.", "Together these used 2.3 vCPU-hours."]}}